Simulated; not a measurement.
{"formula": "BaScZn4", "space_group": "P6/mmm", "property": "Bader charges", "method": {"name": "r²SCAN, with Bader's analysis of the density", "program": "our DFT code", "known_error": "In our tests on over 100 crystals, our DFT code's and VASP's mean charges of an element differed by 0.01 e in the median, and by about 0.3 e at most, in perchlorates, where our DFT code's match a calculation with all the electrons."}, "notes": ["A Bader charge is not an oxidation state: in a salt it's usually smaller, and in an alloy it also counts how the atoms share the space.", "Our own script averages the atoms' charges, and gives any maximum of the density on a bond between two like atoms of a non-metal or metalloid to those atoms.", "Electrons between the atoms, as in an electride, count as an atom's unless the density has a maximum there."], "values": {"mean_charges_e": {"Ba": 1.22, "Sc": 1.51, "Zn": -0.68}, "mean_basin_volumes_Å3": {"Ba": 30.8, "Sc": 12.0, "Zn": 22.7}}, "structure": {"cell": {"a": 4.441, "c": 7.823}, "sites": [["Ba", "1a", 0, 0, 0], ["Sc", "1b", 0, 0, 0.5], ["Zn", "4h", "1/3", "2/3", 0.326]], "relaxed_in": "r²SCAN", "starting_structure": "a guess, made by putting other elements into another crystal's structure, and relaxing or resizing it with learned potentials"}, "ground_state": {"method": "r²SCAN", "program": "our DFT code", "energy_above_hull_meV_per_atom": 0, "magnetic_order": "none"}, "run_times": {"this_property": ["Our DFT code, r²SCAN single point with Bader charges (6 atoms, 847 k-points): 13 s on 4 vCPUs (AMD EPYC)."]}}